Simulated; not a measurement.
{"material": "R-3m B₆P(10-11) on R3m GeTe(11-20)", "family": "junctions of semiconductors and insulators", "design": {"substrate": "GeTe", "film": "B6P", "fit": 1}, "method": "One abrupt interface between two stoichiometric slabs in vacuum, at 0 K, with the film strained to the substrate. Indices are on the axes of each space group's standard setting. Each crystal was relaxed beforehand in r²SCAN+rVV10 in VASP. The learned potential PET-MAD ranked its faces and endings, and with D3 chose the arrangement, and but for magnetic metals and some other magnets set the film's thinning and inner displacements and each slab's far face, which DFT holds as they are. r²SCAN+rVV10 in our DFT code (PAW, 480 eV, dipole correction) relaxed up to 6 Å on each side of the interface, and the same atoms of each slab alone, for up to three pairs of endings. The values are those of the pair with the highest work of separation less the cost of its two cuts, which is the potential's less what the bare slabs gain in DFT. Band edges are those of the unstrained bulk crystals in HSE06, plus any spin–orbit shift, lined up by the atoms' potentials in each slab's middle, and followed to the interface along any field there. The spin–orbit shifts of GeTe are HSE06's own, on that build. They're how far the whole zone's edges move, against the mean potential, when the coupling is turned on.", "check_against_measurements": {"summary": "The valence offsets were compared with published measurements on 103 pairs, whatever face was measured, and the conduction offsets on 40, many of them derived from measured gaps. They were 0.91 and 0.93 eV off (root mean square). Half of the valence offsets were within 0.38 eV, but 19 missed by over 1 eV, and the worst by 3.9 eV. Sorted afterwards, those with a face that is said to be made neutral by a partly filled plane, or with a warning of a field, did no better than predicting no change, and those with a gap of over 6 eV were about 1.2 eV off. The work and the dipole are unchecked. About a fifth of the library was added after this comparison: most of its magnets, ordered alloys and semimetals, every crystal of over 24 atoms, and those with Pr, Nd or a noble gas.", "properties": {"valence offset": {"bar": "missed, with a mean error in a change of 0.92 eV, against a bar of 0.35 and 1.76 for predicting no change", "least_change_taken_as_resolved": "0.95 eV"}, "conduction offset": {"bar": "missed, with a mean error in a change of 0.70 eV, against a bar of 0.35 and 1.42 for predicting no change", "least_change_taken_as_resolved": "0.95 eV"}}}, "known_limit": "Our DFT code often warns that a k-mesh, which is shifted off Γ, lacks the crystal's symmetry. For 107 bulk crystals with that warning, the HSE06 gaps were within 0.1 eV of VASP's. Its effect on the slabs is untested.", "warnings": ["Nothing tests how far the two crystals would react in time, or whether this interface could be grown. Other faces, endings or oxygen contents can give very different values."], "caution": "Some of these results are doubtful; see the notes after them.", "substrate": {"formula": "GeTe", "space_group": "R3m", "lattice_lengths_A": [4.177, 4.177, 10.751], "face": "(11-20)", "cells_in_the_ending": 1, "outer_planes_before_relaxing": "GeTe, GeTe at 2.1 Å", "on_the_relaxed_bare_face": "each element's outermost atom lies at a depth of 0.0 Å for Te and 0.2 Å for Ge", "hse06_gap_eV": 0.6, "r2scan_rvv10_gap_without_spin_orbit_coupling_eV": 0.55, "spin_orbit_coupling_included": true, "bare_ionisation_energy_eV": 4.68, "bare_electron_affinity_eV": 4.08}, "film": {"formula": "B6P", "space_group": "R-3m", "lattice_lengths_A": [5.972, 5.972, 11.814], "face": "(10-11)", "cells_in_the_ending": 1, "outer_planes_before_relaxing": "P, B₂ at 0.5 Å, B₂ at 1.0 Å, B₄ at 1.9 Å", "on_the_relaxed_bare_face": "each element's outermost atom lies at a depth of 0.0 Å for P and 0.7 Å for B", "note": "The lattice lengths are the unstrained crystal's, and the bare levels the strained film's.", "hse06_gap_eV": 3.2, "r2scan_rvv10_gap_without_spin_orbit_coupling_eV": 2.64, "spin_orbit_coupling_included": false, "bare_ionisation_energy_eV": 7.23, "bare_electron_affinity_eV": 4.02}, "fit": "2 cells of B₆P(10-11) on 2 of GeTe(11-20), with [1-210] along [2-201], in 51.9 Å² and 156 atoms; the film is strained by +2.9% and −1.8% in the plane and −0.1% along its normal", "values": {"valence_offset_eV": -1.77, "conduction_offset_eV": 0.83, "work_of_separation_J_per_m2": 2.1, "shortest_distance_across_A": 2.15, "interface_dipole_eV": 0.77, "alignment": "straddling (type I), with the lower conduction edge in GeTe and the higher valence edge in GeTe"}, "standard_errors": {}, "definitions": {"valence_offset_eV": "The film's valence edge less the substrate's.", "conduction_offset_eV": "The film's conduction edge less the substrate's.", "work_of_separation_J_per_m2": "The energy to part the interface into two relaxed slabs, with the film still strained.", "shortest_distance_across_A": "The shortest distance between an atom of the substrate and one of the film.", "interface_dipole_eV": "How far joining raises the film's levels against the substrate's, from where a common vacuum level puts them."}, "search": ["the learned potential PET-MAD, with D3's dispersion, relaxed 32 placings, and has a work of separation of 2.34 J/m² for this one", "GeTe ends, before relaxing and in one cell of its face, in GeTe, GeTe at 2.1 Å", "B₆P ends, before relaxing and in one cell of its face, in P, B₂ at 0.5 Å, B₂ at 1.0 Å, B₄ at 1.9 Å"], "other_endings": [], "bonding": "shortest distance across 2.15 Å (B–Ge, the film's atom first); contacts within 1.17 times their covalent radii and 0.7 Å of both atoms' shortest: B–Ge 3.9 per nm² at 2.15 Å, B–Te 3.9 per nm² at 2.26–2.28 Å, P–Ge 3.9 per nm² at 2.41–2.44 Å, P–Te 1.9 per nm² at 2.51 Å", "structure": {"cell_A": [[0.281, 6.002, 0.0], [-8.639, 0.0, 0.0], [0.0, 0.0, 56.0]], "symbols": "Ge Te Ge Te Ge Te Ge Te Ge Te Ge Te Ge Te Ge Te Ge Te Ge Te Ge Te Ge Te Ge Te Ge Te Ge Te Ge Te Ge Te Ge Te Ge Te Ge Te Ge Te Ge Te P B B B B B B B B B B B B P P B B B B B B B B B B B B P P B B B B B B B B B B B B P P B B B B B B B B B B B B P P B B B B B B B B B B B B P P B B B B B B B B B B B B P P B B B B B B B B B B B B P P B B B B B B B B B B B B P", "substrate_atoms": 44, "positions_from_the_learned_potential_A": [[-0.3, 0.07, 7.84], [-0.21, 2.76, 7.58], [-2.24, 2.94, 9.46], [-2.24, 5.78, 9.65], [-0.09, 0.08, 11.92], [-0.18, 2.79, 11.84], [-2.04, 2.99, 13.91], [-2.19, 5.79, 13.91], [0.26, 5.99, 15.99], [-0.17, 2.79, 15.99], [-2.04, 2.99, 18.08], [-2.19, 5.79, 18.08], [0.26, 5.99, 20.17], [-0.17, 2.79, 20.17], [-2.04, 2.99, 22.26], [-2.19, 5.79, 22.26], [0.14, 5.96, 24.56], [-0.13, 2.8, 24.53], [-2.12, 3.14, 26.49], [-2.16, 5.84, 26.37], [-0.13, 0.08, 29.01], [-0.18, 2.96, 28.75], [-4.62, 0.07, 7.84], [-4.53, 2.76, 7.58], [-6.56, 2.94, 9.46], [-6.56, 5.78, 9.65], [-4.41, 0.08, 11.92], [-4.5, 2.79, 11.84], [-6.36, 2.99, 13.91], [-6.51, 5.79, 13.91], [-4.06, 5.99, 15.99], [-4.49, 2.79, 15.99], [-6.36, 2.99, 18.08], [-6.51, 5.79, 18.08], [-4.06, 5.99, 20.17], [-4.49, 2.79, 20.17], [-6.36, 2.99, 22.26], [-6.51, 5.79, 22.26], [-4.2, 5.94, 24.49], [-4.5, 2.79, 24.4], [-6.5, 3.08, 26.28], [-6.47, 5.81, 26.47], [-4.42, 0.14, 29.0], [-4.32, 2.95, 28.93], [-0.36, 0.08, 48.42], [-5.49, 0.09, 47.63], [-3.84, 0.07, 47.6], [-4.62, 1.57, 47.23], [-4.42, 4.59, 47.23], [-5.93, 5.1, 46.37], [-6.12, 1.07, 46.35], [-3.13, 1.02, 46.3], [-2.94, 5.14, 46.28], [-4.45, 4.67, 45.46], [-4.62, 1.49, 45.45], [-5.61, 0.09, 44.99], [-3.83, 0.07, 44.81], [-0.26, 0.08, 44.41], [-6.83, 0.07, 43.52], [-3.27, 0.09, 43.15], [-1.48, 0.07, 42.94], [-6.56, 4.47, 42.47], [-6.65, 1.67, 42.48], [-3.68, 5.14, 41.66], [-3.88, 1.03, 41.66], [-5.07, 4.01, 41.54], [-5.16, 2.13, 41.54], [-6.66, 1.68, 40.73], [-6.57, 4.48, 40.73], [-3.38, 0.09, 40.26], [-1.59, 0.07, 40.05], [-6.66, 0.08, 39.68], [-4.6, 0.07, 38.78], [-1.03, 0.09, 38.41], [-7.88, 0.07, 38.21], [-4.32, 4.47, 37.74], [-4.41, 1.67, 37.74], [-5.9, 2.14, 36.92], [-5.82, 4.03, 36.93], [-7.3, 1.01, 36.81], [-7.1, 5.13, 36.81], [-4.42, 1.68, 35.99], [-4.33, 4.48, 35.99], [-1.15, 0.09, 35.53], [-8.0, 0.07, 35.32], [-4.43, 0.08, 34.97], [-2.37, 0.07, 34.06], [-7.44, 0.09, 33.67], [-5.65, 0.07, 33.49], [-6.54, 1.47, 33.02], [-6.36, 4.68, 33.01], [-7.84, 5.15, 32.14], [-8.04, 1.01, 32.16], [-5.05, 1.02, 32.11], [-4.85, 5.11, 32.11], [-6.35, 4.68, 31.25], [-6.55, 1.48, 31.25], [-7.51, 0.1, 30.72], [-5.69, 0.07, 30.7], [-2.3, 0.08, 30.17], [-4.54, 3.08, 48.42], [-1.03, 3.09, 47.63], [-8.02, 3.07, 47.6], [-0.16, 4.57, 47.23], [-0.24, 1.59, 47.23], [-1.75, 2.1, 46.37], [-1.66, 4.07, 46.35], [-7.31, 4.02, 46.3], [-7.4, 2.13, 46.28], [-0.27, 1.67, 45.46], [-0.16, 4.49, 45.45], [-1.15, 3.09, 44.99], [-8.01, 3.07, 44.81], [-4.44, 3.08, 44.41], [-2.37, 3.07, 43.52], [-7.45, 3.09, 43.15], [-5.66, 3.07, 42.94], [-2.38, 1.47, 42.47], [-2.19, 4.67, 42.48], [-8.14, 2.14, 41.66], [-8.06, 4.03, 41.66], [-0.9, 1.01, 41.54], [-0.7, 5.13, 41.54], [-2.2, 4.68, 40.73], [-2.39, 1.48, 40.73], [-7.56, 3.09, 40.26], [-5.77, 3.07, 40.05], [-2.2, 3.08, 39.68], [-0.14, 3.07, 38.78], [-5.21, 3.09, 38.41], [-3.42, 3.07, 38.21], [-0.14, 1.47, 37.74], [0.05, 4.67, 37.74], [-1.44, 5.14, 36.92], [-1.64, 1.03, 36.93], [-2.84, 4.01, 36.81], [-2.93, 2.13, 36.81], [0.04, 4.68, 35.99], [-0.15, 1.48, 35.99], [-5.33, 3.09, 35.53], [-3.54, 3.07, 35.32], [0.04, 3.08, 34.97], [-6.54, 3.07, 34.05], [-2.97, 3.09, 33.68], [-1.17, 3.07, 33.49], [-2.07, 4.48, 33.01], [-2.17, 1.67, 33.03], [-3.67, 2.15, 32.2], [-3.58, 4.01, 32.19], [-0.59, 4.03, 32.1], [-0.68, 2.11, 32.12], [-2.19, 1.64, 31.29], [-2.11, 4.5, 31.25], [-3.05, 3.08, 30.8], [-1.27, 3.05, 30.73], [-6.48, 3.07, 30.22]], "relaxed_positions_A": [[-0.3, 0.07, 7.84], [-0.21, 2.76, 7.58], [-2.24, 2.94, 9.46], [-2.24, 5.78, 9.65], [-0.09, 0.08, 11.92], [-0.18, 2.79, 11.84], [-2.04, 2.99, 13.91], [-2.19, 5.79, 13.91], [0.26, 5.99, 15.99], [-0.17, 2.79, 15.99], [-2.04, 2.99, 18.08], [-2.19, 5.79, 18.08], [0.26, 5.99, 20.17], [-0.17, 2.79, 20.17], [-2.04, 2.99, 22.26], [-2.19, 5.79, 22.26], [0.15, 5.94, 24.5], [-0.13, 2.78, 24.46], [-2.16, 3.11, 26.41], [-2.12, 5.8, 26.36], [-0.16, 0.12, 29.01], [-0.32, 2.95, 28.64], [-4.62, 0.07, 7.84], [-4.53, 2.76, 7.58], [-6.56, 2.94, 9.46], [-6.56, 5.78, 9.65], [-4.41, 0.08, 11.92], [-4.5, 2.79, 11.84], [-6.36, 2.99, 13.91], [-6.51, 5.79, 13.91], [-4.06, 5.99, 15.99], [-4.49, 2.79, 15.99], [-6.36, 2.99, 18.08], [-6.51, 5.79, 18.08], [-4.06, 5.99, 20.17], [-4.49, 2.79, 20.17], [-6.36, 2.99, 22.26], [-6.51, 5.79, 22.26], [-4.16, 5.95, 24.48], [-4.52, 2.79, 24.38], [-6.53, 3.1, 26.23], [-6.51, 5.79, 26.46], [-4.4, 0.14, 28.96], [-4.31, 2.96, 28.94], [-0.35, 0.1, 48.43], [-5.48, 0.12, 47.64], [-3.83, 0.09, 47.6], [-4.61, 1.59, 47.24], [-4.41, 4.62, 47.24], [-5.92, 5.13, 46.38], [-6.12, 1.09, 46.36], [-3.12, 1.05, 46.31], [-2.94, 5.16, 46.29], [-4.44, 4.7, 45.46], [-4.61, 1.52, 45.46], [-5.6, 0.11, 45.0], [-3.82, 0.1, 44.82], [-0.25, 0.11, 44.41], [-6.82, 0.1, 43.52], [-3.26, 0.11, 43.16], [-1.47, 0.09, 42.95], [-6.55, 4.5, 42.48], [-6.64, 1.7, 42.48], [-3.67, 5.17, 41.67], [-3.87, 1.05, 41.67], [-5.07, 4.04, 41.55], [-5.15, 2.16, 41.55], [-6.65, 1.71, 40.74], [-6.56, 4.51, 40.74], [-3.37, 0.12, 40.27], [-1.59, 0.09, 40.06], [-6.66, 0.11, 39.69], [-4.59, 0.1, 38.79], [-1.02, 0.11, 38.42], [-7.87, 0.09, 38.22], [-4.31, 4.5, 37.75], [-4.4, 1.7, 37.75], [-5.9, 2.17, 36.93], [-5.81, 4.05, 36.93], [-7.29, 1.04, 36.81], [-7.1, 5.16, 36.82], [-4.41, 1.71, 36.0], [-4.32, 4.51, 36.0], [-1.14, 0.12, 35.53], [-7.99, 0.09, 35.32], [-4.41, 0.11, 34.97], [-2.35, 0.1, 34.06], [-7.42, 0.11, 33.67], [-5.63, 0.1, 33.5], [-6.53, 1.5, 33.01], [-6.33, 4.7, 33.01], [-7.81, 5.18, 32.14], [-8.01, 1.03, 32.16], [-5.04, 1.06, 32.12], [-4.84, 5.14, 32.13], [-6.32, 4.7, 31.25], [-6.53, 1.51, 31.25], [-7.48, 0.12, 30.71], [-5.65, 0.09, 30.71], [-2.32, 0.11, 30.16], [-4.53, 3.1, 48.43], [-1.02, 3.12, 47.64], [-8.01, 3.1, 47.6], [-0.15, 4.59, 47.24], [-0.23, 1.62, 47.24], [-1.75, 2.13, 46.38], [-1.66, 4.09, 46.36], [-7.3, 4.05, 46.31], [-7.4, 2.16, 46.29], [-0.26, 1.7, 45.46], [-0.15, 4.52, 45.46], [-1.14, 3.11, 45.0], [-8.0, 3.1, 44.82], [-4.43, 3.11, 44.41], [-2.36, 3.1, 43.52], [-7.44, 3.11, 43.16], [-5.65, 3.1, 42.95], [-2.37, 1.5, 42.48], [-2.18, 4.7, 42.48], [-8.13, 2.17, 41.67], [-8.05, 4.05, 41.67], [-0.89, 1.04, 41.55], [-0.69, 5.16, 41.55], [-2.19, 4.71, 40.74], [-2.38, 1.51, 40.74], [-7.55, 3.12, 40.27], [-5.76, 3.1, 40.06], [-2.2, 3.11, 39.69], [-0.13, 3.1, 38.79], [-5.2, 3.11, 38.42], [-3.41, 3.1, 38.22], [-0.13, 1.5, 37.75], [0.06, 4.7, 37.75], [-1.44, 5.17, 36.93], [-1.64, 1.05, 36.93], [-2.83, 4.04, 36.81], [-2.92, 2.16, 36.82], [0.05, 4.71, 36.0], [-0.15, 1.51, 36.0], [-5.32, 3.12, 35.53], [-3.53, 3.1, 35.32], [0.05, 3.11, 34.96], [-6.53, 3.1, 34.05], [-2.95, 3.11, 33.69], [-1.15, 3.09, 33.48], [-2.05, 4.5, 33.01], [-2.15, 1.7, 33.02], [-3.65, 2.18, 32.21], [-3.56, 4.04, 32.2], [-0.57, 4.05, 32.08], [-0.66, 2.13, 32.1], [-2.19, 1.67, 31.28], [-2.1, 4.52, 31.25], [-3.04, 3.11, 30.8], [-1.27, 3.07, 30.7], [-6.48, 3.11, 30.18]], "largest_force_eV_per_A": 0.037}, "notes_on_the_results": {"warnings": ["Alone, the slab of B₆P has states deep in its gap, as a face that isn't fully reconstructed does. Its bare levels, the dipole and the work may therefore be far from a real surface's, and so may the line-up where the crystals hardly bond.", "The joined cell has next to no gap in r²SCAN, so the offsets depend on how the states there are filled.", "The comparison with measurements had no search of the whole zone, and took every spin–orbit shift from r²SCAN, so it doesn't test how the edges of GeTe are found here."]}, "run_times": ["structure search with the learned potential PET-MAD and D3 (156 atoms): 411 s on 16 vCPUs (AMD EPYC).", "r²SCAN+rVV10 potentials and edges of a bulk crystal in our DFT code, 2 runs (2 to 14 atoms): 3 to 11 s each on 16 vCPUs (AMD EPYC).", "HSE06 band edges of a bulk crystal in our DFT code, 2 runs (2 to 14 atoms): 8 to 11 s each on 16 vCPUs (AMD EPYC).", "r²SCAN+rVV10 relaxation of a slab in our DFT code, 3 runs (44 to 156 atoms): 86 to 457 s each on 16 vCPUs (AMD EPYC).", "r²SCAN+rVV10 single point of a slab in our DFT code, 3 runs (44 to 156 atoms): 55 to 194 s each on 16 vCPUs (AMD EPYC).", "HSE06 band edges of GeTe, at listed points and over the zone, in our DFT code (2 atoms): 11 s on 16 vCPUs (AMD EPYC).", "HSE06 band edges of GeTe over the zone, without and with spin–orbit coupling, each started from r²SCAN, in our DFT code (2 atoms): 110 s on 16 vCPUs (Intel Xeon).", "HSE06 band edges of B₆P, at listed points and over the zone, in our DFT code (14 atoms): 13 s on 16 vCPUs (AMD EPYC)."]}